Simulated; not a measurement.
{"material": "Fm-3m Pb(110) on P-4m2 InGaAs₂(100) [zincblende (110)]", "family": "metals on semiconductors and insulators", "design": {"substrate": "InGaAs2", "film": "Pb", "fit": 1}, "method": "One abrupt interface between two stoichiometric slabs in vacuum, at 0 K, with the film strained to the substrate. Indices are on the axes of each space group's standard setting. Each crystal was relaxed beforehand in r²SCAN+rVV10 in VASP. The learned potential PET-MAD ranked its faces and endings, and with D3 chose the arrangement, and but for magnetic metals and some other magnets set the film's thinning and inner displacements and each slab's far face, which DFT holds as they are. r²SCAN+rVV10 in our DFT code (PAW, 480 eV, dipole correction) relaxed up to 6 Å on each side of the interface, and the same atoms of each slab alone, for up to three pairs of endings. The values are those of the pair with the highest work of separation less the cost of its two cuts, which is the potential's less what the bare slabs gain in DFT. Band edges are those of the unstrained bulk crystals in HSE06, plus any spin–orbit shift from r²SCAN in VASP, lined up by the atoms' potentials in each slab's middle, and followed to the interface along any field there.", "check_against_measurements": {"summary": "The barriers were compared with published measurements on 249 pairs, whatever face was measured and with a pair's two barriers related by its measured gap, and were 0.45 eV off for electrons and 0.53 for holes (root mean square), with the largest misses on wide gaps. Their differences between two substrates under one metal beat predicting none, though for electrons only narrowly without the gaps of over 5 eV, but those between two metals on one substrate didn't: they were 0.44 eV off against 0.38, though 70% of those measured at 0.2 eV or more had the right sign. The works were compared with those of 62 pairs, mostly from liquid drops on ceramics or glass and then raised by 28% (the median by which the solid metals' calculated surface energies exceed their liquids' measured surface tensions), and were 0.76 J/m² too high on average, most of all on nitrides, SiC and diamond, and their differences were worse than predicting none (1.04 against 0.54 J/m²). The dipole is unchecked. Where two metals' barriers were calculated to differ by 0.65 eV or more, the measured difference was typically a third of that, so a ranking of metals is the calculation's, and may not hold in real contacts. The 25 electron barriers that were calculated at 0.6 eV or less, with 1.5 eV or more for holes, were 0.5 eV too low on average. About a fifth of the library was added after this comparison: most of its magnets, ordered alloys and semimetals, every crystal of over 24 atoms, and those with Pr, Nd or a noble gas. Eleven electron barriers with those metals, seven of them Cr's, were then 0.77 eV off, or 0.43 without Cr on BN, which was 2.2 eV too low. Three more were stopped unfinished.", "properties": {"electron barrier": {"bar": "missed, with an error in a change of substrate of 0.63 eV, against a bar of 0.40 and 1.31 for predicting no change", "least_change_taken_as_resolved": "0.65 eV"}, "hole barrier": {"bar": "missed, with an error in a change of substrate of 0.80 eV, against a bar of 0.40 and 1.71 for predicting no change", "least_change_taken_as_resolved": "0.8 eV"}}, "failed": {"a barrier's change between two metals on one substrate": "an error of 0.44 eV, against a bar of 0.40 and 0.38 for predicting no change", "work of separation": "an error in a change of 1.04 J/m², against a bar of 0.45 and 0.54 for predicting no change"}}, "known_limit": "Against measurements of liquid metals on crystals with a gap, this method's works of separation did worse than predicting no change. They are those of ideal, clean faces, and can be many times the measured ones, above all on diamond, SiC and nitrides.", "warnings": ["Under this face, InGaAs₂'s ordered cell has planes with unlike shares of In and Ga, where a random alloy's are alike. So its bare levels and the values belong to this ordering and ending, and needn't be the alloy's.", "InGaAs₂ is a small ordered cell, which stands for a crystal whose mixed atoms are usually disordered. Its gap and band edges may differ from a random one's by a few tenths of an eV.", "Nothing tests how far the two crystals would react in time, or whether this interface could be grown. Other faces, endings or oxygen contents can give very different values."], "caution": "Some of these results are doubtful; see the notes after them.", "substrate": {"formula": "InGaAs2", "space_group": "P-4m2", "lattice_lengths_A": [4.129, 4.129, 5.929], "face": "(100)", "cells_in_the_ending": 1, "outer_planes_before_relaxing": "InAs, GaAs at 2.1 Å", "on_the_relaxed_bare_face": "each element's outermost atom lies at a depth of 0.0 Å for As, 0.6 Å for In and 2.2 Å for Ga", "hse06_gap_eV": 0.56, "r2scan_rvv10_gap_without_spin_orbit_coupling_eV": 0.33, "spin_orbit_coupling_included": true, "bare_ionisation_energy_eV": 4.96, "bare_electron_affinity_eV": 4.4}, "film": {"formula": "Pb", "space_group": "Fm-3m", "lattice_lengths_A": [4.963, 4.963, 4.963], "face": "(110)", "cells_in_the_ending": 1, "outer_planes_before_relaxing": "Pb, Pb at 1.8 Å", "note": "The lattice lengths are the unstrained crystal's, and the bare levels the strained film's.", "bare_work_function_eV": 3.86}, "fit": "3 cells of Pb(110) on 2 of InGaAs₂(100), with [1-1-2] along [001], in 49.0 Å² and 69 atoms; the film is strained by −2.5% and −3.9% in the plane and +4.8% along its normal", "values": {"electron_barrier_eV": 0.24, "hole_barrier_eV": 0.32, "work_of_separation_J_per_m2": 0.7, "shortest_distance_across_A": 2.81, "interface_dipole_eV": -0.78}, "standard_errors": {"electron_barrier_eV": 0.2, "hole_barrier_eV": 0.2, "interface_dipole_eV": 0.2}, "definitions": {"electron_barrier_eV": "The substrate's conduction edge less the Fermi level.", "hole_barrier_eV": "The Fermi level less the substrate's valence edge.", "work_of_separation_J_per_m2": "The energy to part the interface into two relaxed slabs, with the film still strained.", "shortest_distance_across_A": "The shortest distance between an atom of the substrate and one of the film.", "interface_dipole_eV": "How far joining raises the film's levels against the substrate's, from where a common vacuum level puts them.", "standard_errors": "Rough allowances for tied endings, a field in a slab, charge in r²SCAN's bands or a semimetal's gap on the k-mesh. They aren't statistical, and leave out the method's own error."}, "search": ["the learned potential PET-MAD, with D3's dispersion, relaxed 32 placings of 2 pairs of endings, and has a work of separation of 0.73 J/m² for this one", "InGaAs₂ ends, before relaxing and in one cell of its face, in InAs, GaAs at 2.1 Å", "InGaAs₂'s indices are on its ordered cell's axes, and its (100) is the (110) face of its parent zincblende"], "other_endings": ["in the same DFT with InGaAs₂ ending in GaAs, InAs at 2.1 Å, which ranks 0.08 J/m² behind: electron barrier 0.25 eV, hole barrier 0.31 eV, dipole −1.01 eV and work of separation 0.62 J/m², with a bare ionisation energy of 5.18 eV for InGaAs₂ and Pb–As nearest across (its joined cell's furthest atom, of Pb, moved 0.55 Å; less sure, for charge in r²SCAN's own bands)"], "bonding": "shortest distance across 2.81 Å (Pb–As, the film's atom first); contacts within 1.17 times their covalent radii and 0.7 Å of both atoms' shortest: Pb–As 4.1 per nm² at 2.81–2.90 Å, Pb–In 4.1 per nm² at 2.97–3.07 Å", "structure": {"cell_A": [[0.0, 5.929, 0.0], [-8.257, 0.0, 0.0], [0.0, 0.0, 50.4]], "symbols": "Ga As In As Ga As In As Ga As In As Ga As In As Ga As In As Ga As In As Ga As In As Ga As In As Ga As In As Ga As In As Ga As In As Ga As In As Pb Pb Pb Pb Pb Pb Pb Pb Pb Pb Pb Pb Pb Pb Pb Pb Pb Pb Pb Pb Pb", "substrate_atoms": 48, "positions_from_the_learned_potential_A": [[-2.07, 2.57, 7.76], [-4.13, 1.47, 6.99], [-4.13, 0.03, 9.22], [-2.07, 4.35, 9.42], [-2.06, 2.94, 11.46], [-4.13, 1.56, 11.39], [-4.13, 0.0, 13.49], [-2.06, 4.33, 13.49], [-2.06, 2.96, 15.56], [-4.13, 1.6, 15.56], [-4.13, 0.0, 17.62], [-2.06, 4.33, 17.62], [-2.06, 2.96, 19.69], [-4.13, 1.6, 19.69], [-4.13, 0.0, 21.75], [-2.06, 4.33, 21.75], [-2.06, 2.96, 23.82], [-4.13, 1.6, 23.82], [-4.11, 0.05, 25.92], [-2.09, 4.32, 25.88], [-2.02, 2.97, 27.95], [-4.15, 1.64, 28.03], [-4.18, 5.75, 29.93], [-1.95, 4.43, 29.96], [-6.2, 2.57, 7.76], [-0.0, 1.47, 6.99], [-8.26, 0.03, 9.22], [-6.19, 4.35, 9.42], [-6.19, 2.94, 11.46], [-8.26, 1.56, 11.39], [0.0, 0.0, 13.49], [-6.19, 4.33, 13.49], [-6.19, 2.96, 15.56], [0.0, 1.6, 15.56], [0.0, 0.0, 17.62], [-6.19, 4.33, 17.62], [-6.19, 2.96, 19.69], [0.0, 1.6, 19.69], [0.0, 0.0, 21.75], [-6.19, 4.33, 21.75], [-6.19, 2.96, 23.82], [0.0, 1.6, 23.82], [-0.02, 5.91, 25.87], [-6.17, 4.36, 25.84], [-6.24, 2.99, 27.87], [-8.25, 1.59, 27.92], [-8.14, 0.16, 30.11], [-6.29, 4.19, 29.99], [-7.25, 2.0, 43.41], [-7.26, 4.97, 41.8], [-7.26, 2.01, 39.92], [-7.26, 4.97, 38.08], [-7.31, 2.02, 36.11], [-7.24, 4.91, 34.27], [-7.06, 2.31, 32.03], [-1.75, 3.98, 43.41], [-1.75, 1.02, 41.8], [-1.75, 3.98, 39.92], [-1.75, 1.02, 38.08], [-1.77, 3.97, 36.31], [-1.72, 0.79, 34.23], [-1.7, 3.69, 32.65], [-4.5, 0.02, 43.41], [-4.51, 2.99, 41.8], [-4.5, 0.03, 39.92], [-4.51, 3.0, 38.08], [-4.49, 0.12, 36.25], [-4.47, 3.08, 34.38], [-4.63, 0.27, 32.83]], "relaxed_positions_A": [[-2.07, 2.57, 7.76], [-4.13, 1.47, 6.99], [-4.13, 0.03, 9.22], [-2.07, 4.35, 9.42], [-2.06, 2.94, 11.46], [-4.13, 1.56, 11.39], [-4.13, 0.0, 13.49], [-2.06, 4.33, 13.49], [-2.06, 2.96, 15.56], [-4.13, 1.6, 15.56], [-4.13, 0.0, 17.62], [-2.06, 4.33, 17.62], [-2.06, 2.96, 19.69], [-4.13, 1.6, 19.69], [-4.13, 0.0, 21.75], [-2.06, 4.33, 21.75], [-2.06, 2.96, 23.82], [-4.13, 1.6, 23.82], [-4.12, 0.05, 25.93], [-2.1, 4.32, 25.88], [-2.04, 2.95, 27.94], [-4.17, 1.64, 28.03], [-4.19, 5.77, 29.96], [-1.96, 4.43, 29.92], [-6.2, 2.57, 7.76], [-0.0, 1.47, 6.99], [-8.26, 0.03, 9.22], [-6.19, 4.35, 9.42], [-6.19, 2.94, 11.46], [-8.26, 1.56, 11.39], [0.0, 0.0, 13.49], [-6.19, 4.33, 13.49], [-6.19, 2.96, 15.56], [0.0, 1.6, 15.56], [0.0, 0.0, 17.62], [-6.19, 4.33, 17.62], [-6.19, 2.96, 19.69], [0.0, 1.6, 19.69], [0.0, 0.0, 21.75], [-6.19, 4.33, 21.75], [-6.19, 2.96, 23.82], [0.0, 1.6, 23.82], [-0.02, 5.9, 25.87], [-6.18, 4.36, 25.84], [-6.26, 3.01, 27.89], [-8.26, 1.58, 27.92], [-8.15, 0.15, 30.13], [-6.29, 4.19, 30.02], [-7.21, 1.99, 43.39], [-7.22, 4.96, 41.77], [-7.21, 2.0, 39.89], [-7.22, 4.96, 38.06], [-7.21, 2.05, 36.2], [-7.21, 4.93, 34.29], [-7.09, 2.29, 32.06], [-1.71, 3.97, 43.39], [-1.71, 1.01, 41.77], [-1.71, 3.97, 39.89], [-1.71, 1.01, 38.06], [-1.72, 3.94, 36.25], [-1.69, 0.78, 34.29], [-1.75, 3.7, 32.63], [-4.46, 0.01, 43.39], [-4.46, 2.98, 41.77], [-4.46, 0.02, 39.89], [-4.46, 2.99, 38.06], [-4.45, 0.11, 36.22], [-4.47, 3.12, 34.39], [-4.55, 0.31, 32.86]], "largest_force_eV_per_A": 0.021}, "notes_on_the_results": {"warnings": ["The Fermi level has reached r²SCAN's own conduction band, whose carriers hold it back, so the barriers are less sure. The edges are read just behind the relaxed atoms."]}, "run_times": ["structure search with the learned potential PET-MAD and D3 (69 atoms): 146 s on 16 vCPUs (AMD EPYC).", "r²SCAN+rVV10 potentials and edges of a bulk crystal in our DFT code (4 atoms): 6 s on 16 vCPUs (AMD EPYC).", "HSE06 band edges of a bulk crystal in our DFT code (4 atoms): 7 s on 16 vCPUs (AMD EPYC).", "r²SCAN+rVV10 relaxation of a slab in our DFT code, 5 runs (21 to 69 atoms): 30 to 203 s each on 16 vCPUs (AMD EPYC, Intel Xeon).", "r²SCAN+rVV10 single point of a slab in our DFT code, 5 runs (21 to 69 atoms): 31 to 166 s each on 16 vCPUs (AMD EPYC, Intel Xeon)."]}